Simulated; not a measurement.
{"material": "P6₃/mmc Ti₃Al(0001) on R-3c Ga₂O₃(0001)", "family": "metals on semiconductors and insulators", "design": {"substrate": "Ga2O3 R-3c", "film": "Ti3Al", "fit": 1}, "method": "One abrupt interface between two stoichiometric slabs in vacuum, at 0 K, with the film strained to the substrate. Indices are on the axes of each space group's standard setting. Each crystal was relaxed beforehand in r²SCAN+rVV10 in VASP. The learned potential PET-MAD ranked its faces and endings, and with D3 chose the arrangement, and but for magnetic metals and some other magnets set the film's thinning and inner displacements and each slab's far face, which DFT holds as they are. r²SCAN+rVV10 in our DFT code (PAW, 480 eV, dipole correction) relaxed up to 6 Å on each side of the interface, and the same atoms of each slab alone, for up to three pairs of endings. The values are those of the pair with the highest work of separation less the cost of its two cuts, which is the potential's less what the bare slabs gain in DFT. Band edges are those of the unstrained bulk crystals in HSE06, plus any spin–orbit shift from r²SCAN in VASP, lined up by the atoms' potentials in each slab's middle, and followed to the interface along any field there.", "check_against_measurements": {"summary": "The barriers were compared with published measurements on 249 pairs, whatever face was measured and with a pair's two barriers related by its measured gap, and were 0.45 eV off for electrons and 0.53 for holes (root mean square), with the largest misses on wide gaps. Their differences between two substrates under one metal beat predicting none, though for electrons only narrowly without the gaps of over 5 eV, but those between two metals on one substrate didn't: they were 0.44 eV off against 0.38, though 70% of those measured at 0.2 eV or more had the right sign. The works were compared with those of 62 pairs, mostly from liquid drops on ceramics or glass and then raised by 28% (the median by which the solid metals' calculated surface energies exceed their liquids' measured surface tensions), and were 0.76 J/m² too high on average, most of all on nitrides, SiC and diamond, and their differences were worse than predicting none (1.04 against 0.54 J/m²). The dipole is unchecked. Where two metals' barriers were calculated to differ by 0.65 eV or more, the measured difference was typically a third of that, so a ranking of metals is the calculation's, and may not hold in real contacts. The 25 electron barriers that were calculated at 0.6 eV or less, with 1.5 eV or more for holes, were 0.5 eV too low on average. About a fifth of the library was added after this comparison: most of its magnets, ordered alloys and semimetals, every crystal of over 24 atoms, and those with Pr, Nd or a noble gas. Eleven electron barriers with those metals, seven of them Cr's, were then 0.77 eV off, or 0.43 without Cr on BN, which was 2.2 eV too low. Three more were stopped unfinished.", "properties": {"electron barrier": {"bar": "missed, with an error in a change of substrate of 0.63 eV, against a bar of 0.40 and 1.31 for predicting no change", "least_change_taken_as_resolved": "0.65 eV"}, "hole barrier": {"bar": "missed, with an error in a change of substrate of 0.80 eV, against a bar of 0.40 and 1.71 for predicting no change", "least_change_taken_as_resolved": "0.8 eV"}}, "failed": {"a barrier's change between two metals on one substrate": "an error of 0.44 eV, against a bar of 0.40 and 0.38 for predicting no change", "work of separation": "an error in a change of 1.04 J/m², against a bar of 0.45 and 0.54 for predicting no change"}}, "known_limit": "Against measurements of liquid metals on crystals with a gap, this method's works of separation did worse than predicting no change. They are those of ideal, clean faces, and can be many times the measured ones, above all on diamond, SiC and nitrides. Our DFT code often warns that a k-mesh, which is shifted off Γ, lacks the crystal's symmetry. For 107 bulk crystals with that warning, the HSE06 gaps were within 0.1 eV of VASP's. Its effect on the slabs is untested.", "warnings": ["Nothing tests whether the two crystals would react, or whether this interface could be grown. Other faces, endings or oxygen contents can give very different values."], "caution": "Some of these results are doubtful; see the notes after them.", "substrate": {"formula": "Ga2O3", "space_group": "R-3c", "lattice_lengths_A": [4.985, 4.985, 13.421], "face": "(0001)", "cells_in_the_ending": 1, "outer_planes_before_relaxing": "Ga, O₃ at 0.8 Å, Ga at 1.6 Å, Ga at 2.2 Å", "hse06_gap_eV": 4.63, "r2scan_rvv10_gap_without_spin_orbit_coupling_eV": 3.53, "spin_orbit_coupling_included": true, "bare_ionisation_energy_eV": 7.95, "bare_electron_affinity_eV": 3.31}, "film": {"formula": "Ti3Al", "space_group": "P6_3/mmc", "lattice_lengths_A": [5.74, 5.74, 4.624], "face": "(0001)", "cells_in_the_ending": 1, "outer_planes_before_relaxing": "Ti₃Al, Ti₃Al at 2.3 Å", "note": "The lattice lengths are the unstrained crystal's, and the bare levels the strained film's.", "bare_work_function_eV": 4.34}, "fit": "3 cells of Ti₃Al(0001) on 4 of Ga₂O₃(0001), with [01-10] along [1-210], in 86.1 Å² and 220 atoms; the film is strained by +0.3% and +0.3% in the plane and −0.1% along its normal", "values": {"electron_barrier_eV": 0.27, "hole_barrier_eV": 4.36, "work_of_separation_J_per_m2": 2.41, "shortest_distance_across_A": 2.18, "interface_dipole_eV": 0.75}, "standard_errors": {"electron_barrier_eV": 0.2, "hole_barrier_eV": 0.2, "interface_dipole_eV": 0.2}, "definitions": {"electron_barrier_eV": "The substrate's conduction edge less the Fermi level.", "hole_barrier_eV": "The Fermi level less the substrate's valence edge.", "work_of_separation_J_per_m2": "The energy to part the interface into two relaxed slabs, with the film still strained.", "shortest_distance_across_A": "The shortest distance between an atom of the substrate and one of the film.", "interface_dipole_eV": "How far joining raises the film's levels against the substrate's, from where a common vacuum level puts them.", "standard_errors": "Rough allowances for tied endings, a field in a slab, charge in r²SCAN's bands or a semimetal's gap on the k-mesh. They aren't statistical, and leave out the method's own error."}, "search": ["the learned potential PET-MAD, with D3's dispersion, relaxed 32 placings, and has a work of separation of 2.66 J/m² for this one", "Ga₂O₃ ends, before relaxing and in one cell of its face, in Ga, O₃ at 0.8 Å, Ga at 1.6 Å, Ga at 2.2 Å", "Ti₃Al ends, before relaxing and in one cell of its face, in Ti₃Al, Ti₃Al at 2.3 Å"], "other_endings": [], "bonding": "shortest distance across 2.18 Å (Ti–O, the film's atom first); contacts within 1.17 times their covalent radii and 0.7 Å of both atoms' shortest: Ti–O 10.5 per nm² at 2.18–2.34 Å, Ti–Ga 10.5 per nm² at 2.55–2.59 Å, Al–Ga 3.5 per nm² at 2.57 Å", "structure": {"cell_A": [[9.971, 0.0, 0.0], [-4.985, 8.635, 0.0], [0.0, 0.0, 40.96]], "symbols": "Ga O O O Ga Ga O O O Ga Ga O O O Ga Ga O O O Ga Ga O O O Ga Ga O O O Ga Ga O O O Ga Ga O O O Ga Ga O O O Ga Ga O O O Ga Ga O O O Ga Ga O O O Ga Ga O O O Ga Ga O O O Ga Ga O O O Ga Ga O O O Ga Ga O O O Ga Ga O O O Ga Ga O O O Ga Ga O O O Ga Ga O O O Ga Ga O O O Ga Ga O O O Ga Ga O O O Ga Ga O O O Ga Ga O O O Ga Ga O O O Ga Ga O O O Ga Ga O O O Ga Ga O O O Ga Ga O O O Ga Ga O O O Ga Ti Ti Ti Al Ti Ti Ti Al Ti Ti Ti Al Ti Ti Ti Al Ti Ti Ti Al Ti Ti Ti Al Ti Ti Ti Al Ti Ti Ti Al Ti Ti Ti Al Ti Ti Ti Al Ti Ti Ti Al Ti Ti Ti Al Ti Ti Ti Al Ti Ti Ti Al Ti Ti Ti Al", "substrate_atoms": 160, "positions_from_the_learned_potential_A": [[-0.0, 2.88, 6.76], [1.77, 2.94, 6.89], [-0.94, 4.38, 6.89], [4.15, 1.32, 6.89], [2.49, 1.44, 7.78], [2.49, 4.32, 8.13], [3.26, 2.78, 9.13], [0.95, 1.43, 9.13], [3.27, 0.11, 9.13], [-0.0, 2.88, 9.99], [2.49, 1.44, 10.55], [-0.76, 1.57, 11.38], [1.51, 2.88, 11.38], [-0.76, 4.19, 11.38], [2.49, 4.32, 12.2], [-0.0, 2.88, 12.79], [0.76, 1.31, 13.62], [0.98, 4.32, 13.62], [3.25, 3.01, 13.62], [2.49, 1.44, 14.44], [2.49, 4.32, 15.03], [1.74, 0.13, 15.85], [4.01, 1.44, 15.85], [1.74, 2.75, 15.85], [-0.0, 2.88, 16.68], [2.49, 1.44, 17.27], [0.75, 4.19, 18.13], [-1.51, 2.87, 18.13], [0.76, 1.57, 18.13], [2.49, 4.32, 18.88], [0.01, 2.88, 19.5], [1.75, 2.96, 20.37], [-0.97, 4.32, 20.39], [4.19, 1.32, 20.37], [2.5, 1.44, 21.32], [2.52, 4.31, 21.65], [3.19, 2.82, 22.68], [0.94, 1.35, 22.69], [3.34, 0.14, 22.68], [0.06, 2.96, 23.03], [-2.49, 7.2, 6.76], [-0.73, 7.26, 6.89], [1.55, 0.06, 6.89], [1.66, 5.63, 6.89], [-0.0, 5.76, 7.78], [4.98, 0.0, 8.13], [0.77, 7.09, 9.13], [-1.54, 5.75, 9.13], [0.78, 4.42, 9.13], [-2.49, 7.2, 9.99], [-0.0, 5.76, 10.55], [-3.25, 5.89, 11.38], [-0.98, 7.2, 11.38], [-3.25, 8.51, 11.38], [-0.0, 8.64, 12.2], [-2.49, 7.2, 12.79], [-1.74, 5.63, 13.62], [-1.51, 8.64, 13.62], [0.76, 7.33, 13.62], [-0.0, 5.76, 14.44], [-0.0, 8.64, 15.03], [-0.76, 4.45, 15.85], [1.51, 5.76, 15.85], [-0.76, 7.07, 15.85], [-2.49, 7.2, 16.68], [-0.0, 5.76, 17.27], [-1.73, 8.51, 18.13], [-4.0, 7.19, 18.13], [-1.73, 5.89, 18.13], [4.99, 0.0, 18.88], [-2.5, 7.2, 19.5], [-0.78, 7.27, 20.41], [1.54, 0.03, 20.37], [1.75, 5.66, 20.34], [0.02, 5.75, 21.26], [-0.02, 8.61, 21.65], [0.68, 7.14, 22.66], [-1.58, 5.67, 22.73], [0.85, 4.49, 22.46], [-2.59, 7.21, 23.04], [4.99, 2.88, 6.76], [6.75, 2.94, 6.89], [4.05, 4.38, 6.89], [9.14, 1.32, 6.89], [7.48, 1.44, 7.78], [7.48, 4.32, 8.13], [8.24, 2.78, 9.13], [5.94, 1.43, 9.13], [8.25, 0.11, 9.13], [4.98, 2.88, 9.99], [7.48, 1.44, 10.55], [4.23, 1.57, 11.38], [6.5, 2.88, 11.38], [4.23, 4.19, 11.38], [7.48, 4.32, 12.2], [4.99, 2.88, 12.79], [5.74, 1.31, 13.62], [5.97, 4.32, 13.62], [8.23, 3.01, 13.62], [7.48, 1.44, 14.44], [7.48, 4.32, 15.03], [6.72, 0.13, 15.85], [8.99, 1.44, 15.85], [6.72, 2.75, 15.85], [4.99, 2.88, 16.68], [7.48, 1.44, 17.27], [5.74, 4.19, 18.13], [3.47, 2.88, 18.13], [5.75, 1.57, 18.13], [-2.49, 4.32, 18.91], [4.99, 2.87, 19.5], [6.72, 3.0, 20.39], [4.06, 4.32, 20.41], [-0.78, 1.36, 20.41], [7.46, 1.43, 21.27], [7.48, 4.32, 21.69], [8.2, 2.85, 22.72], [5.96, 1.34, 22.46], [8.34, 0.16, 22.66], [5.02, 2.78, 23.03], [2.49, 7.2, 6.76], [4.26, 7.26, 6.89], [6.54, 0.06, 6.89], [6.65, 5.63, 6.89], [4.98, 5.76, 7.78], [9.97, 0.0, 8.13], [5.75, 7.09, 9.13], [3.44, 5.75, 9.13], [5.76, 4.42, 9.13], [2.49, 7.2, 9.99], [4.99, 5.76, 10.55], [1.74, 5.89, 11.38], [4.01, 7.2, 11.38], [1.74, 8.51, 11.38], [4.99, 8.64, 12.2], [2.49, 7.2, 12.79], [3.25, 5.63, 13.62], [3.47, 8.64, 13.62], [5.74, 7.33, 13.62], [4.99, 5.76, 14.44], [4.99, 8.64, 15.03], [4.23, 4.45, 15.85], [6.5, 5.76, 15.85], [4.23, 7.07, 15.85], [2.49, 7.2, 16.68], [4.99, 5.76, 17.27], [3.25, 8.52, 18.11], [0.97, 7.19, 18.11], [3.26, 5.88, 18.11], [4.99, 8.63, 18.88], [2.49, 7.2, 19.47], [4.2, 7.32, 20.34], [1.53, 8.61, 20.34], [6.72, 5.63, 20.39], [4.99, 5.77, 21.27], [-0.01, 0.03, 21.65], [5.66, 7.12, 22.46], [3.45, 5.64, 22.66], [5.85, 4.43, 22.72], [2.5, 7.19, 22.99], [5.71, 4.31, 34.1], [3.37, 2.95, 34.1], [3.38, 5.66, 34.1], [5.82, 1.43, 34.2], [4.18, 1.43, 31.88], [6.64, 2.85, 31.88], [6.64, 0.02, 31.88], [4.16, 4.31, 31.82], [5.79, 4.32, 29.54], [3.35, 2.9, 29.54], [3.34, 5.72, 29.54], [5.82, 1.43, 29.54], [4.17, 1.43, 27.29], [6.64, 2.85, 27.27], [6.62, 0.03, 27.22], [4.17, 4.31, 27.2], [5.83, 4.38, 24.87], [3.27, 2.88, 24.91], [3.37, 5.69, 24.9], [5.77, 1.47, 25.08], [0.73, 7.19, 34.1], [-1.61, 5.83, 34.1], [-1.61, 8.54, 34.1], [0.83, 4.31, 34.2], [-0.8, 4.31, 31.88], [1.65, 5.73, 31.88], [1.65, 2.9, 31.88], [-0.83, 7.19, 31.82], [0.8, 7.2, 29.54], [-1.64, 5.78, 29.54], [-1.65, 8.6, 29.54], [0.83, 4.31, 29.54], [-0.81, 4.31, 27.27], [1.65, 5.71, 27.22], [1.66, 2.89, 27.28], [-0.84, 7.18, 27.2], [0.75, 7.17, 24.89], [-1.62, 5.7, 24.88], [3.36, 0.03, 24.93], [0.81, 4.26, 25.09], [0.73, 1.43, 34.1], [8.36, 0.08, 34.1], [8.36, 2.78, 34.1], [5.82, 7.19, 34.2], [4.18, 7.19, 31.88], [-3.33, 8.61, 31.88], [6.64, 5.77, 31.88], [9.14, 1.43, 31.82], [0.8, 1.44, 29.54], [8.33, 0.02, 29.54], [8.32, 2.85, 29.54], [5.82, 7.19, 29.54], [4.2, 7.2, 27.22], [-3.34, 8.62, 27.28], [-3.34, 5.78, 27.27], [-0.83, 1.45, 27.2], [0.85, 1.38, 24.9], [8.33, 0.06, 24.9], [8.24, 2.85, 24.87], [-4.11, 7.2, 25.08]], "relaxed_positions_A": [[-0.0, 2.88, 6.76], [1.77, 2.94, 6.89], [-0.94, 4.38, 6.89], [4.15, 1.32, 6.89], [2.49, 1.44, 7.78], [2.49, 4.32, 8.13], [3.26, 2.78, 9.13], [0.95, 1.43, 9.13], [3.27, 0.11, 9.13], [-0.0, 2.88, 9.99], [2.49, 1.44, 10.55], [-0.76, 1.57, 11.38], [1.51, 2.88, 11.38], [-0.76, 4.19, 11.38], [2.49, 4.32, 12.2], [0.0, 2.88, 12.79], [0.76, 1.31, 13.62], [0.98, 4.32, 13.62], [3.25, 3.01, 13.62], [2.49, 1.44, 14.44], [2.49, 4.32, 15.03], [1.74, 0.13, 15.85], [4.01, 1.44, 15.85], [1.74, 2.75, 15.85], [0.0, 2.88, 16.68], [2.49, 1.44, 17.27], [0.76, 4.19, 18.09], [-1.51, 2.88, 18.09], [0.75, 1.57, 18.09], [2.49, 4.32, 18.89], [0.01, 2.89, 19.5], [1.76, 2.96, 20.32], [-0.98, 4.33, 20.34], [4.17, 1.31, 20.32], [2.49, 1.44, 21.33], [2.53, 4.31, 21.64], [3.2, 2.82, 22.66], [0.94, 1.36, 22.65], [3.34, 0.14, 22.66], [0.07, 2.98, 23.05], [-2.49, 7.2, 6.76], [-0.73, 7.26, 6.89], [1.55, 0.06, 6.89], [1.66, 5.63, 6.89], [-0.0, 5.76, 7.78], [4.98, 0.0, 8.13], [0.77, 7.09, 9.13], [-1.54, 5.75, 9.13], [0.78, 4.42, 9.13], [-2.49, 7.2, 9.99], [-0.0, 5.76, 10.55], [-3.25, 5.89, 11.38], [-0.98, 7.2, 11.38], [-3.25, 8.51, 11.38], [0.0, 8.64, 12.2], [-2.49, 7.2, 12.79], [-1.74, 5.63, 13.62], [-1.51, 8.64, 13.62], [0.76, 7.33, 13.62], [0.0, 5.76, 14.44], [0.0, 8.64, 15.03], [-0.76, 4.45, 15.85], [1.51, 5.76, 15.85], [-0.76, 7.07, 15.85], [-2.49, 7.2, 16.68], [0.0, 5.76, 17.27], [-1.73, 8.5, 18.09], [-4.0, 7.2, 18.09], [-1.74, 5.89, 18.09], [4.99, 0.0, 18.89], [-2.51, 7.2, 19.5], [-0.78, 7.28, 20.37], [1.54, 0.05, 20.32], [1.74, 5.65, 20.3], [0.01, 5.75, 21.27], [-0.03, 8.6, 21.63], [0.68, 7.14, 22.64], [-1.58, 5.66, 22.69], [0.84, 4.47, 22.37], [-2.62, 7.2, 23.05], [4.99, 2.88, 6.76], [6.75, 2.94, 6.89], [4.05, 4.38, 6.89], [9.14, 1.32, 6.89], [7.48, 1.44, 7.78], [7.48, 4.32, 8.13], [8.24, 2.78, 9.13], [5.94, 1.43, 9.13], [8.25, 0.11, 9.13], [4.98, 2.88, 9.99], [7.48, 1.44, 10.55], [4.23, 1.57, 11.38], [6.5, 2.88, 11.38], [4.23, 4.19, 11.38], [7.48, 4.32, 12.2], [4.99, 2.88, 12.79], [5.74, 1.31, 13.62], [5.97, 4.32, 13.62], [8.23, 3.01, 13.62], [7.48, 1.44, 14.44], [7.48, 4.32, 15.03], [6.72, 0.13, 15.85], [8.99, 1.44, 15.85], [6.72, 2.75, 15.85], [4.99, 2.88, 16.68], [7.48, 1.44, 17.27], [5.74, 4.19, 18.09], [3.48, 2.88, 18.09], [5.74, 1.57, 18.09], [-2.49, 4.32, 18.9], [4.99, 2.86, 19.5], [6.73, 3.0, 20.34], [4.06, 4.32, 20.36], [-0.78, 1.36, 20.35], [7.48, 1.43, 21.27], [7.48, 4.32, 21.68], [8.19, 2.85, 22.69], [5.94, 1.36, 22.37], [8.34, 0.17, 22.61], [5.05, 2.77, 23.05], [2.49, 7.2, 6.76], [4.26, 7.26, 6.89], [6.54, 0.06, 6.89], [6.65, 5.63, 6.89], [4.98, 5.76, 7.78], [9.97, 0.0, 8.13], [5.75, 7.09, 9.13], [3.44, 5.75, 9.13], [5.76, 4.42, 9.13], [2.49, 7.2, 9.99], [4.99, 5.76, 10.55], [1.74, 5.89, 11.38], [4.01, 7.2, 11.38], [1.74, 8.51, 11.38], [4.99, 8.64, 12.2], [2.49, 7.2, 12.79], [3.25, 5.63, 13.62], [3.47, 8.64, 13.62], [5.74, 7.33, 13.62], [4.99, 5.76, 14.44], [4.99, 8.64, 15.03], [4.23, 4.45, 15.85], [6.5, 5.76, 15.85], [4.23, 7.07, 15.85], [2.49, 7.2, 16.68], [4.99, 5.76, 17.27], [3.26, 8.51, 18.07], [0.97, 7.2, 18.07], [3.25, 5.88, 18.07], [4.98, 8.63, 18.89], [2.49, 7.19, 19.47], [4.2, 7.32, 20.29], [1.53, 8.61, 20.29], [6.71, 5.62, 20.34], [4.98, 5.76, 21.27], [-0.01, 0.04, 21.63], [5.69, 7.13, 22.37], [3.45, 5.65, 22.63], [5.85, 4.44, 22.69], [2.51, 7.21, 23.04], [5.71, 4.31, 34.13], [3.37, 2.96, 34.13], [3.37, 5.66, 34.13], [5.81, 1.43, 34.24], [4.18, 1.43, 31.91], [6.63, 2.85, 31.91], [6.63, 0.02, 31.91], [4.15, 4.31, 31.85], [5.78, 4.32, 29.57], [3.34, 2.9, 29.57], [3.33, 5.72, 29.57], [5.81, 1.43, 29.57], [4.16, 1.43, 27.3], [6.64, 2.85, 27.29], [6.63, 0.01, 27.26], [4.16, 4.3, 27.24], [5.82, 4.37, 24.88], [3.28, 2.88, 24.89], [3.38, 5.67, 24.92], [5.78, 1.47, 25.14], [0.72, 7.19, 34.13], [-1.62, 5.83, 34.13], [-1.61, 8.54, 34.13], [0.83, 4.31, 34.24], [-0.81, 4.31, 31.91], [1.65, 5.73, 31.91], [1.65, 2.9, 31.91], [-0.83, 7.19, 31.85], [0.8, 7.2, 29.57], [-1.64, 5.78, 29.57], [-1.65, 8.6, 29.57], [0.83, 4.31, 29.57], [-0.82, 4.32, 27.29], [1.65, 5.73, 27.27], [1.67, 2.89, 27.31], [-0.85, 7.19, 27.24], [0.72, 7.18, 24.9], [-1.62, 5.71, 24.87], [3.34, 0.02, 24.91], [0.82, 4.26, 25.15], [0.72, 1.43, 34.13], [8.36, 0.08, 34.13], [8.36, 2.78, 34.13], [5.81, 7.19, 34.24], [4.18, 7.19, 31.91], [-3.34, 8.61, 31.91], [6.63, 5.77, 31.91], [9.14, 1.43, 31.85], [0.8, 1.44, 29.57], [8.33, 0.02, 29.57], [8.32, 2.85, 29.57], [5.81, 7.19, 29.57], [4.17, 7.19, 27.27], [-3.34, 8.62, 27.31], [-3.34, 5.77, 27.29], [-0.82, 1.45, 27.25], [0.85, 1.4, 24.91], [8.34, 0.08, 24.95], [8.25, 2.85, 24.88], [-4.12, 7.22, 25.14]], "largest_force_eV_per_A": 0.078}, "notes_on_the_results": {"warnings": ["The Fermi level has reached r²SCAN's own conduction band, whose carriers hold it back, so the barriers are less sure. The edges are read just behind the relaxed atoms."]}, "run_times": ["structure search with the learned potential PET-MAD and D3 (220 atoms): 545 s on 16 vCPUs (AMD EPYC).", "r²SCAN+rVV10 potentials and edges of a bulk crystal in our DFT code (10 atoms): 5 s on 16 vCPUs (AMD EPYC).", "HSE06 band edges of a bulk crystal in our DFT code (10 atoms): 7 s on 16 vCPUs (AMD EPYC).", "r²SCAN+rVV10 relaxation of a slab in our DFT code, 3 runs (60 to 220 atoms): 50 to 362 s each on 16 vCPUs (AMD EPYC).", "r²SCAN+rVV10 single point of a slab in our DFT code (220 atoms): 258 s on 60 vCPUs (AMD EPYC).", "r²SCAN+rVV10 single point of a slab in our DFT code, 2 runs (60 to 160 atoms): 148 to 226 s each on 16 vCPUs (AMD EPYC, Intel Xeon)."]}